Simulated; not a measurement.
{"material": "Fd-3m La₂Zr₂O₇(110) on R3m Sb₂TeSe₂(0001)", "family": "junctions of semiconductors and insulators", "design": {"substrate": "Sb2TeSe2", "film": "La2Zr2O7", "fit": 1}, "method": "One abrupt interface between two stoichiometric slabs in vacuum, at 0 K, with the film strained to the substrate. Indices are on the axes of each space group's standard setting. Each crystal was relaxed beforehand in r²SCAN+rVV10 in VASP. The learned potential PET-MAD ranked its faces and endings, and with D3 chose the arrangement, and but for magnetic metals and some other magnets set the film's thinning and inner displacements and each slab's far face, which DFT holds as they are. r²SCAN+rVV10 in our DFT code (PAW, 480 eV, dipole correction) relaxed up to 6 Å on each side of the interface, and the same atoms of each slab alone, for up to three pairs of endings. The values are those of the pair with the highest work of separation less the cost of its two cuts, which is the potential's less what the bare slabs gain in DFT. Band edges are those of the unstrained bulk crystals in HSE06, plus any spin–orbit shift, lined up by the atoms' potentials in each slab's middle, and followed to the interface along any field there. The spin–orbit shifts of Sb₂TeSe₂ are HSE06's own, on that build. They're how far the whole zone's edges move, against the mean potential, when the coupling is turned on. The spin–orbit shifts of La₂Zr₂O₇ are from r²SCAN in VASP. A bare slab's levels follow its field only until a band edge reaches the Fermi level, but the dipole follows it all the way, as the joined cell's levels do.", "check_against_measurements": {"summary": "The valence offsets were compared with published measurements on 103 pairs, whatever face was measured, and the conduction offsets on 40, many of them derived from measured gaps. They were 0.91 and 0.93 eV off (root mean square). Half of the valence offsets were within 0.38 eV, but 19 missed by over 1 eV, and the worst by 3.9 eV. Sorted afterwards, those with a face that is said to be made neutral by a partly filled plane, or with a warning of a field, did no better than predicting no change, and those with a gap of over 6 eV were about 1.2 eV off. The work and the dipole are unchecked. About a fifth of the library was added after this comparison: most of its magnets, ordered alloys and semimetals, every crystal of over 24 atoms, and those with Pr, Nd or a noble gas.", "properties": {"valence offset": {"bar": "missed, with a mean error in a change of 0.92 eV, against a bar of 0.35 and 1.76 for predicting no change", "least_change_taken_as_resolved": "0.95 eV"}, "conduction offset": {"bar": "missed, with a mean error in a change of 0.70 eV, against a bar of 0.35 and 1.42 for predicting no change", "least_change_taken_as_resolved": "0.95 eV"}}}, "known_limit": "Our DFT code often warns that a k-mesh, which is shifted off Γ, lacks the crystal's symmetry. For 107 bulk crystals with that warning, the HSE06 gaps were within 0.1 eV of VASP's. Its effect on the slabs is untested.", "warnings": ["Nothing tests how far the two crystals would react in time, or whether this interface could be grown. Other faces, endings or oxygen contents can give very different values."], "caution": "Some of these results are doubtful; see the notes after them.", "substrate": {"formula": "Sb2TeSe2", "space_group": "R3m", "lattice_lengths_A": [4.113, 4.113, 29.757], "face": "(0001)", "cells_in_the_ending": 1, "outer_planes_before_relaxing": "Te, Sb at 1.8 Å", "on_the_relaxed_bare_face": "each element's outermost atom lies at a depth of 0.0 Å for Te, 1.8 Å for Sb and 3.6 Å for Se", "hse06_gap_eV": 0.33, "r2scan_rvv10_gap_without_spin_orbit_coupling_eV": 0.57, "spin_orbit_coupling_included": true, "bare_ionisation_energy_eV": null, "bare_electron_affinity_eV": null}, "film": {"formula": "La2Zr2O7", "space_group": "Fd-3m", "lattice_lengths_A": [10.784, 10.784, 10.784], "face": "(110)", "cells_in_the_ending": 1, "outer_planes_before_relaxing": "O₂, LaZr at 0.3 Å, O₂ at 0.7 Å, La₂Zr₂O₆ at 2.2 Å (the cut goes through a plane of O₄, and leaves it partly filled, with O₂)", "on_the_relaxed_bare_face": "each element's outermost atom lies at a depth of 0.0 Å for O, 0.2 Å for La and 0.4 Å for Zr", "note": "The lattice lengths are the unstrained crystal's, and the bare levels the strained film's.", "hse06_gap_eV": 5.55, "r2scan_rvv10_gap_without_spin_orbit_coupling_eV": 4.49, "spin_orbit_coupling_included": true, "bare_ionisation_energy_eV": 6.67, "bare_electron_affinity_eV": 1.12}, "fit": "2 cells of La₂Zr₂O₇(110) on 11 of Sb₂TeSe₂(0001), with [001] along [41-50], in 161.2 Å² and 385 atoms; the film is strained by +2.2% and −4.1% in the plane and +0.9% along its normal", "values": {"valence_offset_eV": -1.78, "conduction_offset_eV": 3.44, "work_of_separation_J_per_m2": 0.27, "shortest_distance_across_A": 3.19, "interface_dipole_eV": -0.06, "alignment": "straddling (type I), with the lower conduction edge in Sb₂TeSe₂ and the higher valence edge in Sb₂TeSe₂"}, "standard_errors": {"valence_offset_eV": 0.12, "conduction_offset_eV": 0.12, "interface_dipole_eV": 0.12}, "definitions": {"valence_offset_eV": "The film's valence edge less the substrate's.", "conduction_offset_eV": "The film's conduction edge less the substrate's.", "work_of_separation_J_per_m2": "The energy to part the interface into two relaxed slabs, with the film still strained.", "shortest_distance_across_A": "The shortest distance between an atom of the substrate and one of the film.", "interface_dipole_eV": "How far joining raises the film's levels against the substrate's, from where a common vacuum level puts them.", "standard_errors": "Rough allowances for tied endings, a field in a slab, charge in r²SCAN's bands or a semimetal's gap on the k-mesh. They aren't statistical, and leave out the method's own error."}, "search": ["the learned potential PET-MAD, with D3's dispersion, relaxed 32 placings, and has a work of separation of 0.29 J/m² for this one", "Sb₂TeSe₂ ends, before relaxing and in one cell of its face, in Te, Sb at 1.8 Å", "La₂Zr₂O₇ ends, before relaxing and in one cell of its face, in O₂, LaZr at 0.3 Å, O₂ at 0.7 Å, La₂Zr₂O₆ at 2.2 Å (the cut goes through a plane of O₄, and leaves it partly filled, with O₂)"], "other_endings": [], "bonding": "shortest distance across 3.19 Å (O–Te, the film's atom first); contacts within 1.17 times their covalent radii and 0.7 Å of both atoms' shortest: Zr–Te 1.2 per nm² at 3.29–3.39 Å, La–Te 1.9 per nm² at 3.30–3.70 Å", "structure": {"cell_A": [[-2.057, 10.687, 0.0], [-14.397, -3.562, 0.0], [0.0, 0.0, 64.0]], "symbols": "Se Sb Se Sb Te Se Sb Se Sb Te Se Sb Se Sb Te Se Sb Se Sb Te Se Sb Se Sb Te Se Sb Se Sb Te Se Sb Se Sb Te Se Sb Se Sb Te Se Sb Se Sb Te Se Sb Se Sb Te Se Sb Se Sb Te Se Sb Se Sb Te Se Sb Se Sb Te Se Sb Se Sb Te Se Sb Se Sb Te Se Sb Se Sb Te Se Sb Se Sb Te Se Sb Se Sb Te Se Sb Se Sb Te Se Sb Se Sb Te Se Sb Se Sb Te Se Sb Se Sb Te Se Sb Se Sb Te Se Sb Se Sb Te Se Sb Se Sb Te Se Sb Se Sb Te Se Sb Se Sb Te Se Sb Se Sb Te Se Sb Se Sb Te Se Sb Se Sb Te Se Sb Se Sb Te Se Sb Se Sb Te Se Sb Se Sb Te O O La Zr O O La La Zr Zr O O O O O O O O O O La La Zr Zr O O O O La La Zr Zr O O O O O O O O O O La La Zr Zr O O O O La La Zr Zr O O O O O O O O O O La La Zr Zr O O O O La La Zr Zr O O O O O O O O O O La La Zr Zr O O O O La La Zr Zr O O O O O O O O La Zr O O O O La Zr O O La La Zr Zr O O O O O O O O O O La La Zr Zr O O O O La La Zr Zr O O O O O O O O O O La La Zr Zr O O O O La La Zr Zr O O O O O O O O O O La La Zr Zr O O O O La La Zr Zr O O O O O O O O O O La La Zr Zr O O O O La La Zr Zr O O O O O O O O La Zr O O", "substrate_atoms": 165, "positions_from_the_learned_potential_A": [[-12.34, 2.37, 7.41], [-10.28, 3.56, 8.9], [-10.28, 1.19, 10.73], [-12.34, 2.37, 12.58], [-12.34, 0.0, 14.35], [-10.28, 1.19, 17.34], [-12.34, 2.37, 18.85], [-12.34, 0.0, 20.65], [-10.28, 1.19, 22.5], [-12.34, 2.37, 24.27], [-12.34, 0.0, 27.26], [-10.28, 1.19, 28.76], [-12.35, 2.35, 30.57], [-8.22, 0.02, 32.5], [-10.26, 1.24, 34.27], [-14.39, 5.94, 7.41], [-12.34, 7.12, 8.9], [-12.33, 4.75, 10.73], [-14.4, 5.94, 12.58], [-14.4, 3.56, 14.35], [-12.34, 4.75, 17.34], [-14.4, 5.94, 18.85], [-14.4, 3.56, 20.65], [-12.34, 4.75, 22.5], [-14.4, 5.94, 24.27], [-14.4, 3.56, 27.26], [-12.34, 4.75, 28.76], [-14.41, 5.92, 30.59], [-10.24, 3.51, 32.36], [-12.36, 4.74, 33.97], [-8.22, 2.37, 7.41], [-6.17, 3.56, 8.9], [-6.16, 1.19, 10.73], [-8.23, 2.37, 12.58], [-8.23, 0.0, 14.35], [-6.17, 1.19, 17.34], [-8.23, 2.37, 18.85], [-8.23, 0.0, 20.65], [-6.17, 1.19, 22.5], [-8.23, 2.37, 24.27], [-8.23, 0.0, 27.26], [-6.17, 1.19, 28.76], [-8.23, 2.36, 30.55], [-4.1, 0.06, 32.44], [-6.15, 1.21, 34.24], [-10.28, 5.94, 7.41], [-8.22, 7.12, 8.9], [-8.22, 4.75, 10.73], [-10.28, 5.94, 12.58], [-10.28, 3.56, 14.35], [-8.23, 4.75, 17.34], [-10.28, 5.94, 18.85], [-10.28, 3.56, 20.65], [-8.23, 4.75, 22.5], [-10.28, 5.94, 24.27], [-10.28, 3.56, 27.26], [-8.23, 4.75, 28.76], [-10.29, 5.94, 30.58], [-6.11, 3.55, 32.45], [-8.26, 4.79, 34.1], [-10.28, -1.19, 7.41], [-8.22, -0.0, 8.9], [-10.28, 8.31, 10.73], [-10.28, -1.19, 12.58], [-12.34, 7.12, 14.35], [-10.28, 8.31, 17.34], [-10.28, -1.19, 18.85], [-12.34, 7.12, 20.65], [-10.28, 8.31, 22.5], [-10.28, -1.19, 24.27], [-12.34, 7.12, 27.26], [-10.28, 8.31, 28.76], [-10.29, -1.15, 30.57], [-8.28, 7.15, 32.4], [-10.3, 8.32, 34.21], [-4.11, 2.37, 7.41], [-2.05, 3.56, 8.9], [-2.05, 1.19, 10.73], [-4.11, 2.37, 12.58], [-4.11, 0.0, 14.35], [-2.06, 1.19, 17.34], [-4.11, 2.37, 18.85], [-4.11, 0.0, 20.65], [-2.06, 1.19, 22.5], [-4.11, 2.37, 24.27], [-4.11, 0.0, 27.26], [-2.06, 1.19, 28.76], [-4.13, 2.37, 30.61], [-14.38, -3.53, 32.47], [-2.04, 1.18, 34.25], [-6.17, 5.94, 7.41], [-4.11, 7.12, 8.9], [-4.11, 4.75, 10.73], [-6.17, 5.94, 12.58], [-6.17, 3.56, 14.35], [-4.11, 4.75, 17.34], [-6.17, 5.94, 18.85], [-6.17, 3.56, 20.65], [-4.11, 4.75, 22.5], [-6.17, 5.94, 24.27], [-6.17, 3.56, 27.26], [-4.11, 4.75, 28.76], [-6.16, 5.95, 30.59], [-1.98, 3.54, 32.51], [-4.13, 4.72, 34.22], [-6.17, -1.19, 7.41], [-4.11, -0.0, 8.9], [-6.16, 8.31, 10.73], [-6.17, -1.19, 12.58], [-8.23, 7.12, 14.35], [-6.17, 8.31, 17.34], [-6.17, -1.19, 18.85], [-8.23, 7.12, 20.65], [-6.17, 8.31, 22.5], [-6.17, -1.19, 24.27], [-8.23, 7.12, 27.26], [-6.17, 8.31, 28.76], [-6.17, -1.15, 30.58], [-4.15, 7.09, 32.41], [-6.2, 8.32, 34.17], [-14.39, -1.19, 7.41], [-12.34, -0.0, 8.9], [-12.33, -2.37, 10.73], [-14.4, -1.19, 12.58], [-14.4, -3.56, 14.35], [-12.34, -2.37, 17.34], [-14.4, -1.19, 18.85], [-14.4, -3.56, 20.65], [-12.34, -2.37, 22.5], [-14.4, -1.19, 24.27], [-14.4, -3.56, 27.26], [-12.34, -2.37, 28.76], [-14.4, -1.2, 30.65], [-12.35, 7.21, 32.38], [-12.31, -2.38, 34.25], [-2.05, 5.94, 7.41], [-14.39, 3.56, 8.9], [-14.39, 1.19, 10.73], [-2.06, 5.94, 12.58], [-2.06, 3.56, 14.35], [-14.4, 1.19, 17.34], [-2.06, 5.94, 18.85], [-2.06, 3.56, 20.65], [-14.4, 1.19, 22.5], [-2.06, 5.94, 24.27], [-2.06, 3.56, 27.26], [-14.4, 1.19, 28.76], [-2.08, 5.92, 30.57], [-12.32, 0.02, 32.54], [-14.39, 1.19, 34.27], [-4.11, 9.5, 7.41], [-16.45, 7.12, 8.9], [-2.05, 8.31, 10.73], [-4.11, 9.5, 12.58], [-4.11, 7.12, 14.35], [-2.06, 8.31, 17.34], [-4.11, 9.5, 18.85], [-4.11, 7.12, 20.65], [-2.06, 8.31, 22.5], [-4.11, 9.5, 24.27], [-4.11, 7.12, 27.26], [-2.06, 8.31, 28.76], [-4.1, 9.5, 30.6], [-14.46, 3.48, 32.37], [-2.04, 8.27, 34.17], [-6.7, 4.75, 56.59], [-2.8, 5.72, 56.59], [-5.12, 6.7, 56.37], [-1.4, 7.21, 56.23], [-3.12, 8.39, 56.01], [-7.5, 7.24, 55.9], [-2.74, 4.28, 54.66], [-6.27, 3.42, 54.5], [-3.7, 9.57, 54.46], [-7.48, 8.64, 54.4], [-4.84, 5.5, 54.51], [-15.04, 0.0, 54.42], [-0.15, 0.28, 54.61], [-5.55, 8.94, 54.98], [-1.28, 6.51, 54.4], [-4.17, 2.33, 54.48], [-3.3, 8.33, 52.94], [-2.24, 0.21, 52.92], [-5.29, -0.5, 52.95], [-7.4, 7.34, 52.88], [-0.45, 2.11, 52.68], [-5.03, 6.37, 52.43], [-1.46, 7.38, 52.5], [-4.02, 1.24, 52.68], [-6.87, 4.69, 52.22], [-5.78, 2.19, 52.21], [-2.83, 2.88, 52.15], [-2.66, 5.75, 52.16], [-7.37, 8.75, 50.64], [-3.77, 9.65, 50.64], [-6.34, 3.41, 50.64], [-2.74, 4.3, 50.64], [-0.21, 0.76, 50.64], [-5.27, 7.85, 50.64], [-4.74, 4.77, 50.64], [-0.74, 3.84, 50.64], [-3.88, 0.32, 50.64], [-1.6, 8.29, 50.64], [-5.8, 2.17, 49.04], [-6.88, 4.66, 49.04], [-2.66, 5.71, 49.06], [-2.82, 2.9, 49.06], [-5.05, 6.53, 48.72], [-0.43, 2.08, 48.72], [-4.02, 1.19, 48.72], [-1.45, 7.42, 48.72], [-2.25, 0.21, 48.4], [-3.23, 8.4, 48.4], [-7.45, 7.35, 48.38], [-5.23, -0.53, 48.38], [-2.74, 4.3, 46.8], [-6.34, 3.41, 46.8], [-3.77, 9.65, 46.8], [-7.37, 8.76, 46.8], [-4.84, 5.21, 46.8], [-15.04, -0.17, 46.8], [-0.11, 0.31, 46.8], [-5.37, 8.29, 46.8], [-1.31, 6.55, 46.8], [-4.17, 2.05, 46.8], [-3.22, 8.4, 45.2], [-2.25, 0.21, 45.2], [-5.23, -0.53, 45.21], [-7.45, 7.35, 45.21], [-0.43, 2.08, 44.87], [-5.05, 6.53, 44.87], [-1.45, 7.42, 44.87], [-4.03, 1.19, 44.87], [-6.88, 4.66, 44.55], [-5.8, 2.17, 44.55], [-2.82, 2.9, 44.53], [-2.66, 5.71, 44.54], [-7.37, 8.75, 42.95], [-3.77, 9.65, 42.95], [-6.34, 3.41, 42.95], [-2.74, 4.3, 42.95], [-0.21, 0.76, 42.95], [-5.27, 7.85, 42.95], [-4.74, 4.77, 42.95], [-0.74, 3.84, 42.95], [-3.88, 0.32, 42.95], [-1.6, 8.29, 42.95], [-5.77, 2.19, 41.4], [-6.87, 4.7, 41.38], [-2.66, 5.75, 41.44], [-2.83, 2.88, 41.44], [-5.03, 6.37, 41.16], [-0.45, 2.11, 40.91], [-4.02, 1.24, 40.9], [-1.46, 7.38, 41.07], [-2.23, 0.22, 40.69], [-3.31, 8.34, 40.67], [-7.4, 7.35, 40.72], [-5.29, -0.51, 40.64], [-2.74, 4.29, 38.94], [-6.28, 3.44, 39.1], [-3.71, 9.58, 39.15], [-7.48, 8.64, 39.18], [-4.82, 5.5, 39.09], [-15.03, -0.01, 39.16], [-0.15, 0.28, 38.97], [-5.56, 8.96, 38.6], [-1.28, 6.53, 39.19], [-4.16, 2.32, 39.12], [-3.12, 8.34, 37.66], [-7.49, 7.2, 37.73], [-5.09, 6.73, 37.19], [-8.58, 5.4, 37.33], [-6.69, 4.68, 37.09], [-2.76, 5.69, 37.03], [-13.9, 2.97, 56.59], [-10.0, 3.94, 56.59], [-12.31, 4.92, 56.37], [-8.6, 5.43, 56.23], [-10.32, 6.61, 56.01], [-14.7, 5.46, 55.9], [-9.94, 2.5, 54.66], [-13.47, 1.64, 54.5], [-10.9, 7.79, 54.46], [-14.68, 6.86, 54.4], [-12.04, 3.72, 54.51], [-7.84, 1.78, 54.42], [-7.35, -1.5, 54.61], [-12.75, 7.15, 54.98], [-8.48, 4.73, 54.4], [-11.37, 0.54, 54.48], [-10.49, 6.55, 52.94], [-9.44, -1.57, 52.92], [-12.48, -2.29, 52.95], [-14.6, 5.56, 52.88], [-7.65, 0.33, 52.68], [-12.23, 4.59, 52.43], [-8.66, 5.6, 52.5], [-11.22, -0.54, 52.68], [-14.07, 2.91, 52.22], [-12.98, 0.41, 52.21], [-10.03, 1.1, 52.15], [-9.86, 3.97, 52.16], [-14.57, 6.97, 50.64], [-10.97, 7.87, 50.64], [-13.54, 1.63, 50.64], [-9.94, 2.52, 50.64], [-7.41, -1.02, 50.64], [-12.47, 6.07, 50.64], [-11.94, 2.98, 50.64], [-7.94, 2.06, 50.64], [-11.07, -1.46, 50.64], [-8.8, 6.5, 50.64], [-12.99, 0.39, 49.04], [-14.08, 2.88, 49.04], [-9.86, 3.93, 49.06], [-10.02, 1.12, 49.06], [-12.25, 4.75, 48.72], [-7.62, 0.3, 48.72], [-11.22, -0.59, 48.72], [-8.65, 5.64, 48.72], [-9.45, -1.57, 48.4], [-10.43, 6.62, 48.4], [-14.65, 5.57, 48.38], [-12.43, -2.31, 48.38], [-9.94, 2.52, 46.8], [-13.54, 1.63, 46.8], [-10.97, 7.87, 46.8], [-14.57, 6.98, 46.8], [-12.04, 3.43, 46.8], [-7.84, 1.61, 46.8], [-7.31, -1.47, 46.8], [-12.57, 6.51, 46.8], [-8.5, 4.77, 46.8], [-11.37, 0.27, 46.8], [-10.42, 6.62, 45.2], [-9.45, -1.57, 45.2], [-12.43, -2.31, 45.21], [-14.65, 5.57, 45.21], [-7.62, 0.3, 44.87], [-12.25, 4.75, 44.87], [-8.65, 5.64, 44.87], [-11.22, -0.59, 44.87], [-14.08, 2.88, 44.55], [-13.0, 0.39, 44.55], [-10.02, 1.12, 44.53], [-9.86, 3.93, 44.54], [-14.57, 6.97, 42.95], [-10.97, 7.87, 42.95], [-13.54, 1.63, 42.95], [-9.94, 2.52, 42.95], [-7.41, -1.02, 42.95], [-12.47, 6.07, 42.95], [-11.94, 2.98, 42.95], [-7.94, 2.06, 42.95], [-11.07, -1.46, 42.95], [-8.8, 6.5, 42.95], [-12.97, 0.41, 41.39], [-14.07, 2.92, 41.39], [-9.86, 3.98, 41.47], [-10.03, 1.1, 41.44], [-12.23, 4.58, 41.16], [-7.64, 0.33, 40.91], [-11.22, -0.54, 40.9], [-8.67, 5.6, 41.07], [-9.42, -1.56, 40.69], [-10.51, 6.56, 40.66], [-14.59, 5.57, 40.72], [-12.49, -2.29, 40.65], [-9.94, 2.47, 38.89], [-13.48, 1.65, 39.05], [-10.9, 7.81, 39.15], [-14.68, 6.87, 39.19], [-12.02, 3.69, 39.11], [-7.83, 1.76, 39.16], [-7.34, -1.5, 38.97], [-12.76, 7.2, 38.61], [-8.5, 4.72, 39.2], [-11.37, 0.51, 39.1], [-10.31, 6.57, 37.64], [-14.67, 5.44, 37.74], [-12.27, 4.99, 37.25], [-15.78, 3.64, 37.31], [-13.9, 2.91, 37.04], [-10.01, 3.91, 37.04]], "relaxed_positions_A": [[-12.34, 2.37, 7.41], [-10.28, 3.56, 8.9], [-10.28, 1.19, 10.73], [-12.34, 2.37, 12.58], [-12.34, 0.0, 14.35], [-10.28, 1.19, 17.34], [-12.34, 2.37, 18.85], [-12.34, 0.0, 20.65], [-10.28, 1.19, 22.5], [-12.34, 2.37, 24.27], [-12.34, 0.0, 27.26], [-10.28, 1.19, 28.76], [-12.35, 2.36, 30.58], [-8.22, 0.0, 32.5], [-10.27, 1.23, 34.24], [-14.39, 5.94, 7.41], [-12.34, 7.12, 8.9], [-12.33, 4.75, 10.73], [-14.4, 5.94, 12.58], [-14.4, 3.56, 14.35], [-12.34, 4.75, 17.34], [-14.4, 5.94, 18.85], [-14.4, 3.56, 20.65], [-12.34, 4.75, 22.5], [-14.4, 5.94, 24.27], [-14.4, 3.56, 27.26], [-12.34, 4.75, 28.76], [-14.4, 5.94, 30.61], [-10.23, 3.53, 32.33], [-12.34, 4.74, 33.99], [-8.22, 2.37, 7.41], [-6.17, 3.56, 8.9], [-6.16, 1.19, 10.73], [-8.23, 2.37, 12.58], [-8.23, 0.0, 14.35], [-6.17, 1.19, 17.34], [-8.23, 2.37, 18.85], [-8.23, 0.0, 20.65], [-6.17, 1.19, 22.5], [-8.23, 2.37, 24.27], [-8.23, 0.0, 27.26], [-6.17, 1.19, 28.76], [-8.22, 2.35, 30.57], [-4.11, 0.05, 32.41], [-6.15, 1.2, 34.24], [-10.28, 5.94, 7.41], [-8.22, 7.12, 8.9], [-8.22, 4.75, 10.73], [-10.28, 5.94, 12.58], [-10.28, 3.56, 14.35], [-8.23, 4.75, 17.34], [-10.28, 5.94, 18.85], [-10.28, 3.56, 20.65], [-8.23, 4.75, 22.5], [-10.28, 5.94, 24.27], [-10.28, 3.56, 27.26], [-8.23, 4.75, 28.76], [-10.28, 5.94, 30.6], [-6.1, 3.57, 32.46], [-8.24, 4.74, 34.14], [-10.28, -1.19, 7.41], [-8.22, -0.0, 8.9], [-10.28, 8.31, 10.73], [-10.28, -1.19, 12.58], [-12.34, 7.12, 14.35], [-10.28, 8.31, 17.34], [-10.28, -1.19, 18.85], [-12.34, 7.12, 20.65], [-10.28, 8.31, 22.5], [-10.28, -1.19, 24.27], [-12.34, 7.12, 27.26], [-10.28, 8.31, 28.76], [-10.28, -1.16, 30.6], [-8.25, 7.12, 32.42], [-10.29, 8.3, 34.24], [-4.11, 2.37, 7.41], [-2.05, 3.56, 8.9], [-2.05, 1.19, 10.73], [-4.11, 2.37, 12.58], [-4.11, 0.0, 14.35], [-2.06, 1.19, 17.34], [-4.11, 2.37, 18.85], [-4.11, 0.0, 20.65], [-2.06, 1.19, 22.5], [-4.11, 2.37, 24.27], [-4.11, 0.0, 27.26], [-2.06, 1.19, 28.76], [-4.11, 2.36, 30.62], [-14.39, -3.52, 32.44], [-2.04, 1.18, 34.24], [-6.17, 5.94, 7.41], [-4.11, 7.12, 8.9], [-4.11, 4.75, 10.73], [-6.17, 5.94, 12.58], [-6.17, 3.56, 14.35], [-4.11, 4.75, 17.34], [-6.17, 5.94, 18.85], [-6.17, 3.56, 20.65], [-4.11, 4.75, 22.5], [-6.17, 5.94, 24.27], [-6.17, 3.56, 27.26], [-4.11, 4.75, 28.76], [-6.17, 5.94, 30.61], [-1.98, 3.57, 32.52], [-4.11, 4.73, 34.26], [-6.17, -1.19, 7.41], [-4.11, -0.0, 8.9], [-6.16, 8.31, 10.73], [-6.17, -1.19, 12.58], [-8.23, 7.12, 14.35], [-6.17, 8.31, 17.34], [-6.17, -1.19, 18.85], [-8.23, 7.12, 20.65], [-6.17, 8.31, 22.5], [-6.17, -1.19, 24.27], [-8.23, 7.12, 27.26], [-6.17, 8.31, 28.76], [-6.16, -1.17, 30.6], [-4.14, 7.1, 32.44], [-6.2, 8.32, 34.18], [-14.39, -1.19, 7.41], [-12.34, -0.0, 8.9], [-12.33, -2.37, 10.73], [-14.4, -1.19, 12.58], [-14.4, -3.56, 14.35], [-12.34, -2.37, 17.34], [-14.4, -1.19, 18.85], [-14.4, -3.56, 20.65], [-12.34, -2.37, 22.5], [-14.4, -1.19, 24.27], [-14.4, -3.56, 27.26], [-12.34, -2.37, 28.76], [-14.4, -1.19, 30.64], [-12.34, 7.2, 32.39], [-12.33, -2.38, 34.24], [-2.05, 5.94, 7.41], [-14.39, 3.56, 8.9], [-14.39, 1.19, 10.73], [-2.06, 5.94, 12.58], [-2.06, 3.56, 14.35], [-14.4, 1.19, 17.34], [-2.06, 5.94, 18.85], [-2.06, 3.56, 20.65], [-14.4, 1.19, 22.5], [-2.06, 5.94, 24.27], [-2.06, 3.56, 27.26], [-14.4, 1.19, 28.76], [-2.08, 5.92, 30.6], [-12.34, 0.03, 32.53], [-14.39, 1.23, 34.3], [-4.11, 9.5, 7.41], [-16.45, 7.12, 8.9], [-2.05, 8.31, 10.73], [-4.11, 9.5, 12.58], [-4.11, 7.12, 14.35], [-2.06, 8.31, 17.34], [-4.11, 9.5, 18.85], [-4.11, 7.12, 20.65], [-2.06, 8.31, 22.5], [-4.11, 9.5, 24.27], [-4.11, 7.12, 27.26], [-2.06, 8.31, 28.76], [-4.11, 9.5, 30.62], [-14.45, 3.53, 32.37], [-2.05, 8.3, 34.19], [-6.69, 4.76, 56.58], [-2.79, 5.73, 56.57], [-5.1, 6.71, 56.35], [-1.39, 7.21, 56.21], [-3.11, 8.39, 55.99], [-7.48, 7.25, 55.88], [-2.72, 4.28, 54.65], [-6.26, 3.43, 54.48], [-3.68, 9.58, 54.45], [-7.47, 8.64, 54.39], [-4.82, 5.51, 54.5], [-15.02, 0.01, 54.41], [-0.13, 0.28, 54.6], [-5.54, 8.94, 54.97], [-1.27, 6.52, 54.39], [-4.15, 2.33, 54.47], [-3.28, 8.34, 52.93], [-2.22, 0.21, 52.91], [-5.27, -0.5, 52.94], [-7.38, 7.35, 52.86], [-0.43, 2.11, 52.66], [-5.01, 6.37, 52.42], [-1.45, 7.38, 52.49], [-4.01, 1.24, 52.67], [-6.85, 4.7, 52.21], [-5.76, 2.2, 52.2], [-2.81, 2.88, 52.14], [-2.64, 5.76, 52.14], [-7.35, 8.76, 50.63], [-3.75, 9.65, 50.63], [-6.32, 3.42, 50.63], [-2.72, 4.31, 50.63], [-0.2, 0.76, 50.63], [-5.25, 7.85, 50.63], [-4.72, 4.77, 50.63], [-0.73, 3.85, 50.63], [-3.86, 0.32, 50.63], [-1.59, 8.29, 50.63], [-5.78, 2.17, 49.03], [-6.86, 4.66, 49.03], [-2.64, 5.71, 49.04], [-2.81, 2.9, 49.04], [-5.04, 6.53, 48.71], [-0.41, 2.08, 48.71], [-4.01, 1.19, 48.71], [-1.44, 7.42, 48.71], [-2.24, 0.21, 48.38], [-3.21, 8.41, 48.39], [-7.43, 7.35, 48.37], [-5.21, -0.52, 48.37], [-2.72, 4.31, 46.78], [-6.33, 3.42, 46.78], [-3.75, 9.65, 46.78], [-7.35, 8.76, 46.78], [-4.82, 5.22, 46.78], [-15.02, -0.16, 46.78], [-0.09, 0.32, 46.78], [-5.35, 8.3, 46.78], [-1.29, 6.56, 46.78], [-4.16, 2.06, 46.78], [-3.21, 8.41, 45.18], [-2.24, 0.21, 45.18], [-5.21, -0.52, 45.2], [-7.43, 7.35, 45.2], [-0.41, 2.08, 44.86], [-5.04, 6.53, 44.86], [-1.44, 7.42, 44.86], [-4.01, 1.19, 44.86], [-6.86, 4.66, 44.54], [-5.78, 2.17, 44.54], [-2.8, 2.9, 44.52], [-2.64, 5.71, 44.53], [-7.35, 8.76, 42.94], [-3.75, 9.65, 42.94], [-6.32, 3.42, 42.94], [-2.72, 4.31, 42.94], [-0.2, 0.76, 42.94], [-5.25, 7.85, 42.94], [-4.72, 4.77, 42.94], [-0.73, 3.85, 42.94], [-3.86, 0.32, 42.94], [-1.59, 8.29, 42.94], [-5.76, 2.19, 41.36], [-6.86, 4.69, 41.36], [-2.64, 5.75, 41.41], [-2.81, 2.89, 41.4], [-5.02, 6.38, 41.15], [-0.43, 2.11, 40.91], [-4.0, 1.24, 40.89], [-1.46, 7.39, 41.06], [-2.21, 0.22, 40.67], [-3.3, 8.33, 40.63], [-7.38, 7.34, 40.69], [-5.27, -0.5, 40.62], [-2.71, 4.28, 38.97], [-6.25, 3.42, 39.07], [-3.7, 9.59, 39.12], [-7.46, 8.65, 39.16], [-4.81, 5.47, 39.08], [-15.01, -0.03, 39.12], [-0.13, 0.27, 38.94], [-5.55, 8.97, 38.56], [-1.27, 6.52, 39.17], [-4.15, 2.3, 39.1], [-3.12, 8.36, 37.6], [-7.47, 7.23, 37.68], [-5.09, 6.72, 37.21], [-8.58, 5.42, 37.34], [-6.68, 4.72, 37.01], [-2.76, 5.7, 36.98], [-13.89, 2.98, 56.58], [-9.99, 3.95, 56.57], [-12.3, 4.93, 56.35], [-8.58, 5.43, 56.21], [-10.31, 6.61, 55.99], [-14.68, 5.46, 55.88], [-9.92, 2.5, 54.65], [-13.46, 1.65, 54.48], [-10.88, 7.8, 54.45], [-14.66, 6.86, 54.39], [-12.02, 3.73, 54.5], [-7.82, 1.79, 54.41], [-7.33, -1.5, 54.6], [-12.74, 7.16, 54.97], [-8.47, 4.74, 54.39], [-11.35, 0.55, 54.47], [-10.48, 6.56, 52.93], [-9.42, -1.57, 52.91], [-12.47, -2.28, 52.94], [-14.58, 5.57, 52.86], [-7.63, 0.33, 52.66], [-12.21, 4.59, 52.42], [-8.65, 5.6, 52.49], [-11.2, -0.54, 52.67], [-14.05, 2.92, 52.21], [-12.96, 0.42, 52.2], [-10.01, 1.1, 52.14], [-9.84, 3.98, 52.14], [-14.55, 6.98, 50.63], [-10.95, 7.87, 50.63], [-13.52, 1.64, 50.63], [-9.92, 2.53, 50.63], [-7.39, -1.02, 50.63], [-12.45, 6.07, 50.63], [-11.92, 2.99, 50.63], [-7.93, 2.06, 50.63], [-11.06, -1.46, 50.63], [-8.79, 6.51, 50.63], [-12.98, 0.39, 49.03], [-14.06, 2.88, 49.03], [-9.84, 3.93, 49.04], [-10.0, 1.12, 49.04], [-12.24, 4.75, 48.71], [-7.61, 0.3, 48.71], [-11.21, -0.59, 48.71], [-8.64, 5.64, 48.71], [-9.43, -1.57, 48.38], [-10.41, 6.63, 48.39], [-14.63, 5.57, 48.37], [-12.41, -2.3, 48.37], [-9.92, 2.52, 46.78], [-13.52, 1.64, 46.78], [-10.95, 7.87, 46.78], [-14.55, 6.98, 46.78], [-12.02, 3.44, 46.78], [-7.82, 1.62, 46.78], [-7.29, -1.46, 46.78], [-12.55, 6.52, 46.78], [-8.49, 4.78, 46.78], [-11.36, 0.27, 46.78], [-10.41, 6.63, 45.18], [-9.44, -1.57, 45.18], [-12.41, -2.3, 45.2], [-14.63, 5.57, 45.2], [-7.61, 0.3, 44.86], [-12.24, 4.75, 44.86], [-8.64, 5.64, 44.86], [-11.21, -0.59, 44.86], [-14.06, 2.88, 44.54], [-12.98, 0.39, 44.54], [-10.0, 1.12, 44.52], [-9.84, 3.93, 44.53], [-14.55, 6.98, 42.94], [-10.95, 7.87, 42.94], [-13.52, 1.64, 42.94], [-9.92, 2.53, 42.94], [-7.39, -1.02, 42.94], [-12.45, 6.07, 42.94], [-11.92, 2.99, 42.94], [-7.93, 2.06, 42.94], [-11.06, -1.46, 42.94], [-8.79, 6.51, 42.94], [-12.96, 0.41, 41.36], [-14.07, 2.91, 41.36], [-9.84, 3.97, 41.42], [-10.01, 1.11, 41.4], [-12.22, 4.59, 41.16], [-7.62, 0.34, 40.91], [-11.2, -0.54, 40.9], [-8.65, 5.6, 41.07], [-9.4, -1.56, 40.67], [-10.5, 6.55, 40.62], [-14.58, 5.56, 40.69], [-12.47, -2.28, 40.63], [-9.91, 2.49, 38.97], [-13.46, 1.63, 39.06], [-10.89, 7.82, 39.13], [-14.67, 6.88, 39.17], [-12.02, 3.64, 39.11], [-7.8, 1.76, 39.12], [-7.32, -1.51, 38.94], [-12.74, 7.19, 38.58], [-8.47, 4.73, 39.17], [-11.35, 0.5, 39.09], [-10.31, 6.6, 37.59], [-14.67, 5.45, 37.69], [-12.27, 4.97, 37.28], [-15.77, 3.64, 37.32], [-13.9, 2.93, 36.97], [-10.0, 3.93, 37.02]], "largest_force_eV_per_A": 0.079}, "notes_on_the_results": {"warnings": ["The slab of Sb₂TeSe₂ carries a field, by which its levels are put 0.77 eV lower at the interface than in its middle. The values are less sure for that.", "In the slab of Sb₂TeSe₂, the elements' potentials have shifted from the bulk's by amounts that differ by 0.33 eV, and their mean places its edges.", "Spin–orbit coupling may close or invert Sb₂TeSe₂'s gap, so its edges may be out by a few tenths of an eV.", "La₂Zr₂O₇'s bare levels, and so the dipole, are those of its partly filled plane, and may be far from a real surface's. So may the line-up, where the crystals hardly bond.", "The comparison with measurements had no search of the whole zone, and took every spin–orbit shift from r²SCAN, so it doesn't test how the edges of Sb₂TeSe₂ are found here."], "why_null": "Values of bare_ionisation_energy_eV and bare_electron_affinity_eV that aren't known to be sound are left out."}, "run_times": ["structure search with the learned potential PET-MAD and D3 (385 atoms): 899 s on 16 vCPUs (Intel Xeon).", "r²SCAN+rVV10 potentials and edges of a bulk crystal in our DFT code, 2 runs (5 to 22 atoms): 6 to 9 s each on 16 vCPUs (AMD EPYC).", "HSE06 band edges of a bulk crystal in our DFT code (5 atoms): 21 s on 16 vCPUs (Intel Xeon).", "HSE06 band edges of a bulk crystal in our DFT code (22 atoms): 13 s on 60 vCPUs (AMD EPYC).", "r²SCAN+rVV10 relaxation of a slab in our DFT code, 2 runs (385 atoms): 2,365 to 3,831 s each on 60 vCPUs (Intel Xeon).", "r²SCAN+rVV10 single point of a slab in our DFT code (385 atoms): 1,252 s on 60 vCPUs (Intel Xeon).", "r²SCAN+rVV10 relaxation of a slab in our DFT code, 2 runs (165 to 220 atoms): 390 to 391 s each on 16 vCPUs (AMD EPYC, Intel Xeon).", "r²SCAN+rVV10 single point of a slab in our DFT code, 2 runs (165 to 220 atoms): 161 to 204 s each on 16 vCPUs (AMD EPYC).", "HSE06 band edges of Sb₂TeSe₂, at listed points and over the zone, in our DFT code (5 atoms): 22 s on 16 vCPUs (Intel Xeon).", "HSE06 band edges of Sb₂TeSe₂ over the zone, without and with spin–orbit coupling, each started from r²SCAN, in our DFT code (5 atoms): 251 s on 16 vCPUs (Intel Xeon).", "HSE06 band edges of La₂Zr₂O₇, at listed points and over the zone, in our DFT code (22 atoms): 28 s on 16 vCPUs (AMD EPYC)."]}